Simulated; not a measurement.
{"property": "binding of a point defect to a dislocation", "host": "Al", "host_structure": "fcc", "dislocation": "1/2⟨110⟩ edge dislocation", "burgers_vector": "1/2⟨110⟩, 2.84 Å long", "line": "⟨112⟩", "glide_plane": "{111}", "defect": "Al vacancy", "series": ["Substitutes for Al, and its vacancy, at the 1/2⟨110⟩ edge dislocation in Al, by defect", "Al vacancy at the dislocations of Al, by dislocation", "A vacancy at the 1/2⟨110⟩ edge dislocation in fcc elements, by host"], "definition": "The defect's energy in the perfect crystal less that at its best place found at the core, each over the same cell without it, so that a positive value means attraction. The defect is defined by the atoms added and removed, and may take any shape.", "cell": "A periodic cell of 744 atoms, 9.8 Å long along the line, has two straight dislocations of opposite sign. Each lies 25 Å from the nearest other, and the cell was strained to cancel its mean normal stresses across the line, which leaves shear stresses of up to 0.4 GPa. Like dislocations repeat every 44 Å on a glide plane, which makes a split or spread core narrower than a lone one. One dislocation takes the defect.", "method": "Plane-wave PAW DFT in our DFT code, at 0 K, with no vibrations or spin–orbit coupling. Every run has a cutoff of 330 eV (the middle of its fade, and below the program's default for many elements) and Gaussian smearing of 0.25 eV. PBEsol relaxed the structures, at its own lattice. The values in r²SCAN and RPBE are single points on those, scaled to each one's own volume. Each supercell's energy follows our DFT code's search for lower electronic states, magnetic ones included. The reference is a perfect supercell of 288 atoms with the same length along the line. Forces are under 0.02 eV/Å, with the atoms over 11 Å across the line from the defect held, on a 1×1×2 k-mesh that is shifted by a quarter step. Half-shifted meshes of 2×2×7 and 3×3×7 in the two cells, run from the same moments with no new search, change PBEsol's binding by -0.03 eV, which is added to each method's value. They also decide between places within 0.08 eV.", "search": "At the core the learned potential PET-MAD made 45 relaxations, from unlike sites and from random leaps. DFT relaxed 4 structures: the lowest of those and some sites picked for their strain or bonding. The perfect crystal was searched likewise, with 1 in DFT.", "known_errors": "This kind of calculation narrowly missed its check against measurements. r²SCAN gave 9 of 13 bindings within a factor of 1.5 (median error 18%), while H in Al, N in Fe, O in Ta and Ag in Al were 36 to 70% too weak. Differences between like cases had 13 of 16 signs right, but a median error of 53%, where 50% was allowed. That covers only the hosts Al, Fe, Ni, Cu, Ag, Ta and W. In a test with embedded-atom potentials, this cell bound a vacancy 16% more strongly in Al and 26% more strongly in Cu than a cell over twice as wide. In 5 DFT repeats, a line at least half as long again changed the binding by 0.015 eV (3%) on average. In 11 random cases, a search twice as wide and from another seed changed none by over 0.03 eV (3%). On nine bindings in Al, Cu, Mo and W, eight of them in smaller cells, r²SCAN in VASP differed by 0.012 eV (2%) on average, and by at most 0.035 eV (9%). On 27 in Al, Nb and Ta it differed by 0.029 eV (4%) on average, and most for Fe, whose moments differed too: by 0.12 eV (14%) in Ta, and by 0.23 eV in Nb, where our DFT code found no binding. In 58 tests of r²SCAN, PBEsol and RPBE on small cells, these settings gave forces within 0.5% of those at 600 eV with the default cores.", "binding_energy_eV": {"PBEsol": 0.23, "r²SCAN": 0.25, "RPBE": 0.2}, "agreement": "All find attraction. They span 0.05 eV, or 22% of their mean size.", "by_place": {"about": "PBEsol's binding at each unlike place that it relaxed, on the relaxations' mesh, plus the finer meshes' change of the best place's binding. So the other rows can be 0.1 eV off.", "columns": ["x from the core's middle (Å)", "y", "the clean site's volume (% over the crystal's)", "nearest atoms", "binding (eV)"], "rows": [[-3.4, -1.0, -2.0, "11 Al at 2.52–2.90 Å from the defect's middle", 0.23], [-2.1, -1.0, -1.7, "11 Al at 2.48–2.95 Å from the defect's middle", 0.22], [4.6, -1.0, -1.9, "11 Al at 2.52–2.89 Å from the defect's middle", 0.21], [3.4, -12.7, 0.0, "12 Al at 2.77–2.81 Å from the defect's middle", 0.02, "between the dislocations"]]}, "structures_in_PBEsol": {"about": "Of the main states. Atoms are given in Å from the middle of the defect, with z along the line, and at the core y normal to {111}. The crystal's nearest neighbours are 2.84 Å apart.", "clean_core": {"atoms_unlike_the_crystal's_by_common_neighbour_analysis_in_4.92_ang_of_line": {"hcp": 7, "other": 8}}, "at_the_core": {"ang_from_the_core's_middle": 3.6, "side": "the extra half-plane's (compressed)", "clean_site's_Voronoi_volume_percent_over_the_crystal's": -2.0, "nearest_atoms": "11 Al at 2.52–2.90 Å from the defect's middle", "ang_off_its_site": 0.0, "host_atoms_that_moved_over_0.3_bonds": 0, "moment_added_to_the_cell_muB": 0.0, "atoms": ["Al -2.51 0.15 0.14", "Al 2.53 0.03 -0.12", "Al -0.56 2.25 1.14", "Al -1.26 0.05 -2.30", "Al 1.27 0.02 2.33", "Al 1.27 -2.33 -0.74", "Al -1.42 -2.26 -0.70", "Al 0.93 2.29 -1.22", "Al 1.36 -0.04 -2.54", "Al -0.08 -2.33 1.71", "Al -1.34 0.02 2.57", "Al -2.13 2.47 -1.36", "Al 2.52 2.36 1.28", "Al 2.64 -2.37 1.69", "Al -0.07 -2.36 -3.19", "Al -2.80 -2.22 1.77"]}, "in_the_perfect_crystal": {"nearest_atoms": "12 Al at 2.78–2.80 Å from the defect's middle", "ang_off_its_site": 0.0, "host_atoms_that_moved_over_0.3_bonds": 0, "moment_added_to_the_cell_muB": 0.0, "atoms": ["Al 2.78 0.00 0.00", "Al -2.79 0.00 0.00", "Al 0.00 -2.28 1.61", "Al 0.00 2.28 -1.61", "Al 1.39 -2.28 -0.81", "Al -1.40 -2.28 -0.81", "Al 1.39 2.28 0.81", "Al -1.39 2.28 0.81", "Al 1.40 0.00 2.42", "Al -1.40 0.00 -2.42", "Al 1.39 0.00 -2.43", "Al -1.39 0.00 2.43", "Al 2.83 -2.31 1.64", "Al -2.83 2.31 -1.64", "Al 2.84 2.32 -1.64", "Al -2.84 -2.32 1.64", "Al 0.00 -2.32 -3.28", "Al 0.00 2.32 3.28"]}}, "run_times": ["PBEsol relaxation of the host alone in the dipole's cell, with a search for lower electronic states, in our DFT code (744 atoms): 41 s on one H100.", "a search of a defect's sites and shapes, with the learned potential PET-MAD, 2 runs (288 to 744 atoms): 85 to 226 s each on 16 vCPUs (AMD EPYC).", "PBEsol relaxation of the defect in the dipole's cell, with a search for lower electronic states, in our DFT code, 4 runs (743 atoms): 37 to 44 s each on one H200.", "PBEsol single point of the host alone in the dipole's cell, on a finer mesh, in our DFT code (744 atoms): 31 s on one H100.", "PBEsol single point of the defect in the dipole's cell, on a finer mesh, in our DFT code, 3 runs (743 atoms): 27 to 34 s each on one H200.", "r²SCAN single point of the defect in the dipole's cell, with a search for lower electronic states, in our DFT code (743 atoms): 45 s on one H100.", "r²SCAN single point of the host alone in the dipole's cell, with a search for lower electronic states, in our DFT code (744 atoms): 47 s on one H100.", "RPBE single point of the defect in the dipole's cell, with a search for lower electronic states, in our DFT code (743 atoms): 33 s on one H200.", "RPBE single point of the host alone in the dipole's cell, with a search for lower electronic states, in our DFT code (744 atoms): 30 s on one H200.", "PBEsol relaxation of the host alone in the perfect supercell, with a search for lower electronic states, in our DFT code (288 atoms): 209 s on 8 vCPUs (AMD EPYC).", "PBEsol relaxation of the defect in the perfect supercell, with a search for lower electronic states, in our DFT code (287 atoms): 235 s on 8 vCPUs (AMD EPYC).", "PBEsol single point of the host alone in the perfect supercell, on a finer mesh, in our DFT code (288 atoms): 161 s on 32 vCPUs (AMD EPYC).", "PBEsol single point of the defect in the perfect supercell, on a finer mesh, in our DFT code (287 atoms): 145 s on 32 vCPUs (AMD EPYC).", "r²SCAN single point of the defect in the perfect supercell, with a search for lower electronic states, in our DFT code (287 atoms): 277 s on 8 vCPUs (AMD EPYC).", "r²SCAN single point of the host alone in the perfect supercell, with a search for lower electronic states, in our DFT code (288 atoms): 309 s on 8 vCPUs (AMD EPYC).", "RPBE single point of the defect in the perfect supercell, with a search for lower electronic states, in our DFT code (287 atoms): 194 s on 8 vCPUs (AMD EPYC).", "RPBE single point of the host alone in the perfect supercell, with a search for lower electronic states, in our DFT code (288 atoms): 231 s on 8 vCPUs (AMD EPYC)."]}